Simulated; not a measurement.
{"series": "Adsorption of H2S on H-ended Si", "what_changes": "the face", "about": "These values are gathered from the members' own records, and the series may have further members that aren't given here. A pair of members is compared in the methods that have both. The methods disagree on it if two put it in opposite orders, each by more than any stated margin, and it's otherwise too close to tell if one is within that margin. Signs are counted likewise. A percentage is null where the mean size is within the margin. Agreement between methods doesn't show that they're right.", "quantities": [{"quantity": "adsorption energy, in eV", "methods_and_checks": ["Plane-wave PAW DFT, with one adsorbate in a periodic slab's cell. A learned potential proposed the poses, r²SCAN+rVV10 relaxed the best, and the other functionals took its lowest structure, which they relaxed again on metals and left as it was elsewhere, so another form may be lower in them. Each value is for the lowest structure found in which the adsorbate stays whole, counted from the clean slab and the free adsorbate, and is negative for binding. A member that reacted in every start, or in effect in its lowest structure, is missing. Reactions weren't searched for and no barrier was calculated, so a member with no remark on a lower product may be only metastable too. Members can also differ in their cell, as each one's coverage shows, and unlike surfaces in their slab's thickness and in how fully they're ended."], "members": [{"member": "Si(100)-(2×1), with one H on each dimer atom", "note": "0.8 per nm²; no bond to the surface; its class is unchecked against measurements", "r²SCAN+rVV10": -0.19, "rev-vdW-DF2": -0.19, "RPBE-D3": -0.18, "HSE06-D3": -0.27, "ωB97M-V": -0.25}, {"member": "Si(110), with one H on each top Si atom", "note": "0.8 per nm²; no bond to the surface; its class is unchecked against measurements", "r²SCAN+rVV10": -0.15, "rev-vdW-DF2": -0.15, "RPBE-D3": -0.16, "HSE06-D3": -0.19, "ωB97M-V": -0.17}, {"member": "Si(111), with one H on each top Si atom", "note": "0.9 per nm²; no bond to the surface; its class is unchecked against measurements", "r²SCAN+rVV10": -0.12, "rev-vdW-DF2": -0.13, "RPBE-D3": -0.14, "HSE06-D3": -0.18, "ωB97M-V": -0.14}], "agreement": {"margin": 0.05, "all methods": {"on_each_member's_sign": {"agree": 3, "disagree": 0}, "on_each_pair's_order": {"agree": 0, "disagree": 0, "too_close_to_tell": 3}}, "rev-vdW-DF2 against r²SCAN+rVV10": {"on_each_member's_sign": {"agree": 3, "disagree": 0}, "on_each_pair's_order": {"agree": 1, "disagree": 0, "too_close_to_tell": 2}, "mean_difference": -0.00333, "mean_absolute_difference_as_percent_of_the_mean_size": 2.2, "mean_absolute_difference_in_changes_between_members_as_percent_of_their_mean_size": null}, "RPBE-D3 against r²SCAN+rVV10": {"on_each_member's_sign": {"agree": 3, "disagree": 0}, "on_each_pair's_order": {"agree": 0, "disagree": 0, "too_close_to_tell": 3}, "mean_difference": -0.00667, "mean_absolute_difference_as_percent_of_the_mean_size": 8.7, "mean_absolute_difference_in_changes_between_members_as_percent_of_their_mean_size": null}, "HSE06-D3 against r²SCAN+rVV10": {"on_each_member's_sign": {"agree": 3, "disagree": 0}, "on_each_pair's_order": {"agree": 1, "disagree": 0, "too_close_to_tell": 2}, "mean_difference": -0.06, "mean_absolute_difference_as_percent_of_the_mean_size": 39.1, "mean_absolute_difference_in_changes_between_members_as_percent_of_their_mean_size": null}, "ωB97M-V against r²SCAN+rVV10": {"on_each_member's_sign": {"agree": 3, "disagree": 0}, "on_each_pair's_order": {"agree": 1, "disagree": 0, "too_close_to_tell": 2}, "mean_difference": -0.0333, "mean_absolute_difference_as_percent_of_the_mean_size": 21.7, "mean_absolute_difference_in_changes_between_members_as_percent_of_their_mean_size": null}}}]}